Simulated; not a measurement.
{"formula": "Ba6Ti5S15F", "space_group": "C222_1", "property": "band gap", "method": {"name": "HSE06, without phonons or spin–orbit coupling", "program": "dft", "known_error": "We have no test on such magnets, and in our tests on 44 magnetic insulators of 3d metals HSE06 missed the measured gap by 0.7 eV on average."}, "notes": ["Whether the gap is direct is judged in the zone of the magnetic cell, which is twice as large as the crystal's primitive cell and folds its bands.", "HSE06 can hold up moments and open a false gap in a compound that is really a metal, as many with one d electron or a mixed valence are.", "The remaining notes are on the crystal's structure and ground state.", "r²SCAN can choose the wrong magnetic order, or give one to a crystal that really has none."], "values": {"band_gap_eV": 0.97, "gap_type": "indirect", "least_direct_gap_eV": 1.08, "sizes_of_the_largest_moments_within_atomic_spheres_μB": {"Ti": 0.39}}, "structure": {"cell": {"a": 6.759, "b": 15.711, "c": 23.893}, "sites": [["Ba", "8c", 0.1996, 0.1454, 0.0175], ["Ba", "8c", 0.2023, 0.3895, 0.8355], ["Ba", "8c", 0.2085, 0.0964, 0.8223], ["Ti", "4a", 0.6978, 0, 0], ["Ti", "8c", 0.2073, 0.3811, 0.0922], ["Ti", "8c", 0.2125, 0.2461, 0.1868], ["S", "4b", 0, 0.7578, 0.25], ["S", "8c", 0.0354, 0.2634, 0.3832], ["S", "8c", 0.0481, 0.0132, 0.5735], ["S", "8c", 0.0497, 0.4849, 0.4266], ["S", "8c", 0.0601, 0.2361, 0.6104], ["S", "8c", 0.2054, 0.1028, 0.197], ["S", "8c", 0.1995, 0.3456, 0.9932], ["S", "8c", 0.2065, 0.4128, 0.1918], ["F", "4b", 0, 0.2607, 0.25]], "relaxed_in": "r²SCAN", "starting_structure": "a guess, made by putting other elements into another crystal's structure, and relaxing or resizing it with learned potentials"}, "ground_state": {"method": "r²SCAN", "program": "dft", "energy_above_hull_meV_per_atom": 0, "band_gap_eV": 0.33, "magnetic_order": "antiferromagnetic"}, "run_times": {"this_property": ["HSE06 single point with band energies (108 atoms, 3 k-points, bands at 3 k-points, spin-polarised): 9.2 min on 32 vCPUs (Intel Xeon).", "PBEsol+U single point (108 atoms, 3 k-points, spin-polarised): 53 s on 16 vCPUs (Intel Xeon).", "HSE06 single point (108 atoms, 3 k-points, spin-polarised): 6.3 min on 32 vCPUs (Intel Xeon).", "Together these used 8.5 vCPU-hours."]}}